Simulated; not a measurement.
{"series": "Thermal ALD from Ru(C6H6)(chd) and O3 and then H2", "what_changes": "the film or its face", "about": "These values are gathered from the members' own records, and the series may have further members that aren't given here. A pair of members is compared in the methods that have both. The methods disagree on it if two put it in opposite orders, each by more than any stated margin, and it's otherwise too close to tell if one is within that margin. Signs are counted likewise. A percentage is null where the mean size is within the margin. Agreement between methods doesn't show that they're right.", "quantities": [{"quantity": "the lowest temperature at which the film grows, limited or not, in K", "methods_and_checks": ["Our own mean-field simulations of thermal ALD on one face of the film, every 25 °C from 50 to 650 °C, with rate constants from plane-wave DFT: rev-vdW-DF2's structures and vibrations, and each functional's single points. Doses are 10 Pa of the precursor for 2 s and 100 Pa of each co-reactant for 10 s. optB88-vdW is close kin to rev-vdW-DF2, and RPBE has no dispersion, which can give a molecule a false barrier to landing. The model has only the film's own surface and buries free carbon only where a quantity says so, so it can miss the decomposition that ends a real window. It assumes that by-products never return, so that an uphill cycle can run, that a dose of Si or B limits itself, and that just one layer of a compound film can react in a cycle, and mixes freely. It also assumes that H and a co-reactant's own species don't crowd the precursor's, though in DFT's layers they do. Many windows rest on that, so a note gives rev-vdW-DF2's value with shared crowding where it differs. Each cycle has its own list of steps, whose choice can change a carbon-bearing precursor's growth hundreds of times, and decide whether there is any. A full layer can jam, since a step's products need their whole size in it, which can give a false lack of growth. Growth can be very sensitive to those sizes: making one residue 7% smaller cut one cycle's a hundredfold, and giving fragments that differ only in H their own sizes, in place of one, moved some onsets by over 200 K, in several functionals alike. Growth counts as the film's where it's near its composition, the precursor doesn't go on depositing with its residues, and no one foreign solid stays favoured, with over one atom a nm² of its foreign elements on the face, through all the doses (in unlimited growth, the precursor's) of the last cycle, or of most of the last ones where they swing. One usually is after some dose, so a real film may be impure. Growth doesn't count as self-limited where a longer dose of the precursor, or of a co-reactant with Al or Zn, was found to raise the deposit steeply, to several layers. All four functionals put every checked deposition from a halide, a carbonyl or RuO4 too far uphill, by about half of its enthalpy's mean size, so a lack of growth, or etching, may be false even where they agree. This model missed our pass mark against published processes (70% of each outcome right, and temperatures within 50 K, better than guessing their median and 75% in order). So did an earlier version, whose cases guided its changes. It ran at its own doses, on flat faces, and is fitted to no case, but wasn't built blind to any. Growth counted, self-limited or not, at any temperature that the paper tried, unless one foreign solid stayed favoured. The figures are rev-vdW-DF2's. Its new cases are too few for a pass. Of 6 processes that grew the metal, it grew it in 3, but all of those are just old cases with one more dose. In 6 that grew an oxide or a nitride, it grew no metal, but nothing else either. For 7 precursors, its temperatures of decomposition were a mean 219 K from the published ones (42% of the absolute temperature; +162 K with its sign), or 120 K (23%; +40 K) if their carbon can become graphite, against 85 K for guessing their median. Many of the published ones are only upper bounds, and one is disputed. On the old cases, which are no test of the changes, it grew the metal in 19 of the 24 that did (RPBE in 4, and rev-vdW-DF2 in 2 if every adsorbate crowds every other), and wrongly in 3 of the 11 that didn't. It was off by 78 K (16%; +58 K) in 18 lowest reported temperatures of growth, against 47 K for guessing, and by 267 K (50%; +255 K) in 8 of decomposition, or 126 K (24%; +37 K) with graphite, against 86 K. Temperatures outside 50 to 650 °C count as those ends, and without graphite 9 of the 15 precursors didn't decompose below 650 °C. Most of the processes that grew the metal burn the ligands of Ru, Rh or Ir, and none confirms the model's growth from a chloride, or of a silicide or an aluminide. The model also missed our pass mark on published processes for Co, Cu, Ni, Pt, W and four nitrides, with no silicide or aluminide among them. They were listed beforehand, but the model was then changed after runs on closely related cycles, and a few weren't calculated. In rev-vdW-DF2 it grew the metal in 13 of 15 that did (7 if every adsorbate crowds every other, and 4 in RPBE), though two of those were only a Cu precursor's own decomposition. The count stayed at 13 until more of nitrogen's steps were added, which made it 14, but that came after these results had been seen, so the gain is no test. It grew the metal in just 2 of 12 more that had been set aside as poorer tests. It grew a conducting nitride in 2 of 10 that did, and only from 450 °C. Of 28 that gave an oxide, another nitride or nothing, it wrongly grew the conductor in 11 (4 with that crowding), and nothing in 14. With O₂ or O₃ as the only co-reactant, all 12 processes of Co, Cu, Ni and W really gave oxides, but it gave the metal in 7. It was off by a mean 122 K (23% of the absolute temperature; +89 K with its sign) in 11 lowest reported temperatures of growth, most of all on the nitrides, against 79 K for guessing their median. In 11 temperatures of decomposition, many only bounds and none on Cu or Ni, it was off by 264 K (51%; +264 K), or 135 K (26%; +84 K) with graphite, against 66 K. Those figures count as 650 °C the 2 that didn't grow below that, and the 7 that didn't decompose (1 with graphite)."], "members": [{"member": "Ru(0001)", "note": "None up to 923 K in RPBE. With shared crowding, 773 K. The cycles already deposit from 473 K in r²SCAN+rVV10 (solid C), and only the favouring of that solid keeps this from counting. How much of it would form wasn't calculated. At 300 °C rev-vdW-DF2 favours solid C after Ru(C6H6)(chd), by 0.56 eV an atom; and RuO2 after O3, by 0.80 eV an atom. The model keeps such atoms on top, for another dose to remove, so a real film may be less pure, or that solid. Its outcome depends on steps whose tops weren't found. The precursor's carbon has no sink in the model's main runs, so any that stays shuts the face, and limits the growth by assumption. A lack of deposition by the precursor alone, or a window's upper end, is therefore no sign that it's stable. In the other limit, if its carbon can also become graphite with no barrier, which may be too easy, the precursor alone first goes on depositing at 50 °C in rev-vdW-DF2. Only bare C atoms and chains become graphite, so any other fragments can jam the face, and delay that by over 100 K. Growth counts as self-limited at 275 to 650 °C in r²SCAN+rVV10, though it's unlimited at a lower temperature. Only thresholds tell the two apart, so it may still rise in step with the dose. Up to 400 °C the film is etched as RuO4 in only some functionals (350 to 400 °C in RPBE), so that may be their error.", "rev-vdW-DF2": 448.0, "r²SCAN+rVV10": 548.0, "optB88-vdW": 448.0}, {"member": "Ru(10-11)", "note": "None up to 923 K in RPBE. With shared crowding, 748 K. The cycles already deposit from 373 K in r²SCAN+rVV10 (solid C), and only the favouring of that solid keeps this from counting. How much of it would form wasn't calculated. At 300 °C rev-vdW-DF2 favours solid C after Ru(C6H6)(chd), by 0.55 eV an atom; and RuO2 after O3, by 0.71 eV an atom. The model keeps such atoms on top, for another dose to remove, so a real film may be less pure, or that solid. The precursor's carbon has no sink in the model's main runs, so any that stays shuts the face, and limits the growth by assumption. A lack of deposition by the precursor alone, or a window's upper end, is therefore no sign that it's stable. In the other limit, if its carbon can also become graphite with no barrier, which may be too easy, the precursor alone first goes on depositing at 325 °C in rev-vdW-DF2. Only bare C atoms and chains become graphite, so any other fragments can jam the face, and delay that by over 100 K. RuO3 leaves as fast as its vapour pressure in the model allows at 650 °C in r²SCAN+rVV10. That rate is an upper bound, and the pressure can be several powers of ten off, so any etching, onset or end of growth there is unsure. Growth counts as self-limited at 125 to 200 and 325 to 650 °C in r²SCAN+rVV10, though it's unlimited at a lower temperature. Only thresholds tell the two apart, so it may still rise in step with the dose. Up to 400 °C the film is etched as RuO4 in only some functionals (325 to 400 °C in RPBE), so that may be their error. Near or below the simulated amounts of O*, DFT's layers rebuild the face or react, so their saturation is unsure, and a real face may go on reacting.", "rev-vdW-DF2": 373.0, "r²SCAN+rVV10": 398.0, "optB88-vdW": 373.0}, {"member": "Ru(10-15)", "note": "Perhaps lower in optB88-vdW. With shared crowding, 748 K. At 275 °C rev-vdW-DF2 favours solid C after Ru(C6H6)(chd), by 0.55 eV an atom; and RuO2 after O3, by 0.70 eV an atom. The model keeps such atoms on top, for another dose to remove, so a real film may be less pure, or that solid. At 250 °C in RPBE the deposit rises in step with the precursor's dose, though the precursor alone deposits almost nothing. That run has only the shared steps, and may crowd the precursor's own O, N or Si differently, so either result may be false. In the model all sites are alike, and each fragment and top has the best place that was found, so on this face every site can act as the step's edge, and the terraces have no paths of their own. As the precursor lands, a ligand already lets go of much of its hold on the metal, so its binding includes that, and its first barriers aren't those of the whole molecule. Whether a search finds such a form is partly chance, and can make similar precursors' binding differ by over 2 eV. The precursor's carbon has no sink in the model's main runs, so any that stays shuts the face, and limits the growth by assumption. A lack of deposition by the precursor alone, or a window's upper end, is therefore no sign that it's stable. In the other limit, if its carbon can also become graphite with no barrier, which may be too easy, the precursor alone first goes on depositing at 300 °C in rev-vdW-DF2. Only bare C atoms and chains become graphite, so any other fragments can jam the face, and delay that by over 100 K. RuO2 or RuO3 leaves as fast as its vapour pressure in the model allows at 550 to 650 °C in rev-vdW-DF2; 600 to 650 °C in r²SCAN+rVV10; 525 to 650 °C in optB88-vdW; 400 to 600 °C in RPBE. That rate is an upper bound, and the pressure can be several powers of ten off, so any etching, onset or end of growth there is unsure. Growth counts as self-limited at 475 to 500 °C in rev-vdW-DF2; 500 to 550 °C in r²SCAN+rVV10; 275 to 300 and 400 to 500 °C in optB88-vdW, though it's unlimited at a lower temperature. Only thresholds tell the two apart, so it may still rise in step with the dose. At 250 °C in rev-vdW-DF2; 300 °C in r²SCAN+rVV10; 275 °C in optB88-vdW the cycles don't settle, but swing, and their mean is given. Such swings need the model's uniform layer, and may not be real. Up to 400 °C the film is etched as RuO4 in only some functionals (275 to 400 °C in RPBE), so that may be their error.", "rev-vdW-DF2": 523.0, "r²SCAN+rVV10": 573.0, "RPBE": 348.0}]}, {"quantity": "the lowest temperature at which the precursor by itself goes on depositing its metal, or a carbide, nitride, oxide or phosphide of it, in K", "methods_and_checks": ["Our own mean-field simulations of thermal ALD on one face of the film, every 25 °C from 50 to 650 °C, with rate constants from plane-wave DFT: rev-vdW-DF2's structures and vibrations, and each functional's single points. Doses are 10 Pa of the precursor for 2 s and 100 Pa of each co-reactant for 10 s. optB88-vdW is close kin to rev-vdW-DF2, and RPBE has no dispersion, which can give a molecule a false barrier to landing. The model has only the film's own surface and buries free carbon only where a quantity says so, so it can miss the decomposition that ends a real window. It assumes that by-products never return, so that an uphill cycle can run, that a dose of Si or B limits itself, and that just one layer of a compound film can react in a cycle, and mixes freely. It also assumes that H and a co-reactant's own species don't crowd the precursor's, though in DFT's layers they do. Many windows rest on that, so a note gives rev-vdW-DF2's value with shared crowding where it differs. Each cycle has its own list of steps, whose choice can change a carbon-bearing precursor's growth hundreds of times, and decide whether there is any. A full layer can jam, since a step's products need their whole size in it, which can give a false lack of growth. Growth can be very sensitive to those sizes: making one residue 7% smaller cut one cycle's a hundredfold, and giving fragments that differ only in H their own sizes, in place of one, moved some onsets by over 200 K, in several functionals alike. Growth counts as the film's where it's near its composition, the precursor doesn't go on depositing with its residues, and no one foreign solid stays favoured, with over one atom a nm² of its foreign elements on the face, through all the doses (in unlimited growth, the precursor's) of the last cycle, or of most of the last ones where they swing. One usually is after some dose, so a real film may be impure. Growth doesn't count as self-limited where a longer dose of the precursor, or of a co-reactant with Al or Zn, was found to raise the deposit steeply, to several layers. All four functionals put every checked deposition from a halide, a carbonyl or RuO4 too far uphill, by about half of its enthalpy's mean size, so a lack of growth, or etching, may be false even where they agree. This model missed our pass mark against published processes (70% of each outcome right, and temperatures within 50 K, better than guessing their median and 75% in order). So did an earlier version, whose cases guided its changes. It ran at its own doses, on flat faces, and is fitted to no case, but wasn't built blind to any. Growth counted, self-limited or not, at any temperature that the paper tried, unless one foreign solid stayed favoured. The figures are rev-vdW-DF2's. Its new cases are too few for a pass. Of 6 processes that grew the metal, it grew it in 3, but all of those are just old cases with one more dose. In 6 that grew an oxide or a nitride, it grew no metal, but nothing else either. For 7 precursors, its temperatures of decomposition were a mean 219 K from the published ones (42% of the absolute temperature; +162 K with its sign), or 120 K (23%; +40 K) if their carbon can become graphite, against 85 K for guessing their median. Many of the published ones are only upper bounds, and one is disputed. On the old cases, which are no test of the changes, it grew the metal in 19 of the 24 that did (RPBE in 4, and rev-vdW-DF2 in 2 if every adsorbate crowds every other), and wrongly in 3 of the 11 that didn't. It was off by 78 K (16%; +58 K) in 18 lowest reported temperatures of growth, against 47 K for guessing, and by 267 K (50%; +255 K) in 8 of decomposition, or 126 K (24%; +37 K) with graphite, against 86 K. Temperatures outside 50 to 650 °C count as those ends, and without graphite 9 of the 15 precursors didn't decompose below 650 °C. Most of the processes that grew the metal burn the ligands of Ru, Rh or Ir, and none confirms the model's growth from a chloride, or of a silicide or an aluminide. The model also missed our pass mark on published processes for Co, Cu, Ni, Pt, W and four nitrides, with no silicide or aluminide among them. They were listed beforehand, but the model was then changed after runs on closely related cycles, and a few weren't calculated. In rev-vdW-DF2 it grew the metal in 13 of 15 that did (7 if every adsorbate crowds every other, and 4 in RPBE), though two of those were only a Cu precursor's own decomposition. The count stayed at 13 until more of nitrogen's steps were added, which made it 14, but that came after these results had been seen, so the gain is no test. It grew the metal in just 2 of 12 more that had been set aside as poorer tests. It grew a conducting nitride in 2 of 10 that did, and only from 450 °C. Of 28 that gave an oxide, another nitride or nothing, it wrongly grew the conductor in 11 (4 with that crowding), and nothing in 14. With O₂ or O₃ as the only co-reactant, all 12 processes of Co, Cu, Ni and W really gave oxides, but it gave the metal in 7. It was off by a mean 122 K (23% of the absolute temperature; +89 K with its sign) in 11 lowest reported temperatures of growth, most of all on the nitrides, against 79 K for guessing their median. In 11 temperatures of decomposition, many only bounds and none on Cu or Ni, it was off by 264 K (51%; +264 K), or 135 K (26%; +84 K) with graphite, against 66 K. Those figures count as 650 °C the 2 that didn't grow below that, and the 7 that didn't decompose (1 with graphite)."], "members": [{"member": "Ru(0001)", "note": "No temperature can be given in RPBE. Perhaps lower in rev-vdW-DF2, r²SCAN+rVV10 and optB88-vdW. Its outcome depends on steps whose tops weren't found. The precursor's carbon has no sink in the model's main runs, so any that stays shuts the face, and limits the growth by assumption. A lack of deposition by the precursor alone, or a window's upper end, is therefore no sign that it's stable. In the other limit, if its carbon can also become graphite with no barrier, which may be too easy, the precursor alone first goes on depositing at 50 °C in rev-vdW-DF2. Only bare C atoms and chains become graphite, so any other fragments can jam the face, and delay that by over 100 K."}, {"member": "Ru(10-11)", "note": "No temperature can be given in rev-vdW-DF2, optB88-vdW and RPBE. The precursor's carbon has no sink in the model's main runs, so any that stays shuts the face, and limits the growth by assumption. A lack of deposition by the precursor alone, or a window's upper end, is therefore no sign that it's stable. In the other limit, if its carbon can also become graphite with no barrier, which may be too easy, the precursor alone first goes on depositing at 325 °C in rev-vdW-DF2. Only bare C atoms and chains become graphite, so any other fragments can jam the face, and delay that by over 100 K.", "r²SCAN+rVV10": 348.0}, {"member": "Ru(10-15)", "note": "No temperature can be given in rev-vdW-DF2, r²SCAN+rVV10, optB88-vdW and RPBE. At 250 °C in RPBE the deposit rises in step with the precursor's dose, though the precursor alone deposits almost nothing. That run has only the shared steps, and may crowd the precursor's own O, N or Si differently, so either result may be false. In the model all sites are alike, and each fragment and top has the best place that was found, so on this face every site can act as the step's edge, and the terraces have no paths of their own. As the precursor lands, a ligand already lets go of much of its hold on the metal, so its binding includes that, and its first barriers aren't those of the whole molecule. Whether a search finds such a form is partly chance, and can make similar precursors' binding differ by over 2 eV. The precursor's carbon has no sink in the model's main runs, so any that stays shuts the face, and limits the growth by assumption. A lack of deposition by the precursor alone, or a window's upper end, is therefore no sign that it's stable. In the other limit, if its carbon can also become graphite with no barrier, which may be too easy, the precursor alone first goes on depositing at 300 °C in rev-vdW-DF2. Only bare C atoms and chains become graphite, so any other fragments can jam the face, and delay that by over 100 K."}]}, {"quantity": "the lowest temperature at which one dose of the precursor by itself leaves a C atom a nm² in broken ligands, in K", "methods_and_checks": ["Our own mean-field simulations of thermal ALD on one face of the film, every 25 °C from 50 to 650 °C, with rate constants from plane-wave DFT: rev-vdW-DF2's structures and vibrations, and each functional's single points. Doses are 10 Pa of the precursor for 2 s and 100 Pa of each co-reactant for 10 s. optB88-vdW is close kin to rev-vdW-DF2, and RPBE has no dispersion, which can give a molecule a false barrier to landing. The model has only the film's own surface and buries free carbon only where a quantity says so, so it can miss the decomposition that ends a real window. It assumes that by-products never return, so that an uphill cycle can run, that a dose of Si or B limits itself, and that just one layer of a compound film can react in a cycle, and mixes freely. It also assumes that H and a co-reactant's own species don't crowd the precursor's, though in DFT's layers they do. Many windows rest on that, so a note gives rev-vdW-DF2's value with shared crowding where it differs. Each cycle has its own list of steps, whose choice can change a carbon-bearing precursor's growth hundreds of times, and decide whether there is any. A full layer can jam, since a step's products need their whole size in it, which can give a false lack of growth. Growth can be very sensitive to those sizes: making one residue 7% smaller cut one cycle's a hundredfold, and giving fragments that differ only in H their own sizes, in place of one, moved some onsets by over 200 K, in several functionals alike. Growth counts as the film's where it's near its composition, the precursor doesn't go on depositing with its residues, and no one foreign solid stays favoured, with over one atom a nm² of its foreign elements on the face, through all the doses (in unlimited growth, the precursor's) of the last cycle, or of most of the last ones where they swing. One usually is after some dose, so a real film may be impure. Growth doesn't count as self-limited where a longer dose of the precursor, or of a co-reactant with Al or Zn, was found to raise the deposit steeply, to several layers. All four functionals put every checked deposition from a halide, a carbonyl or RuO4 too far uphill, by about half of its enthalpy's mean size, so a lack of growth, or etching, may be false even where they agree. This model missed our pass mark against published processes (70% of each outcome right, and temperatures within 50 K, better than guessing their median and 75% in order). So did an earlier version, whose cases guided its changes. It ran at its own doses, on flat faces, and is fitted to no case, but wasn't built blind to any. Growth counted, self-limited or not, at any temperature that the paper tried, unless one foreign solid stayed favoured. The figures are rev-vdW-DF2's. Its new cases are too few for a pass. Of 6 processes that grew the metal, it grew it in 3, but all of those are just old cases with one more dose. In 6 that grew an oxide or a nitride, it grew no metal, but nothing else either. For 7 precursors, its temperatures of decomposition were a mean 219 K from the published ones (42% of the absolute temperature; +162 K with its sign), or 120 K (23%; +40 K) if their carbon can become graphite, against 85 K for guessing their median. Many of the published ones are only upper bounds, and one is disputed. On the old cases, which are no test of the changes, it grew the metal in 19 of the 24 that did (RPBE in 4, and rev-vdW-DF2 in 2 if every adsorbate crowds every other), and wrongly in 3 of the 11 that didn't. It was off by 78 K (16%; +58 K) in 18 lowest reported temperatures of growth, against 47 K for guessing, and by 267 K (50%; +255 K) in 8 of decomposition, or 126 K (24%; +37 K) with graphite, against 86 K. Temperatures outside 50 to 650 °C count as those ends, and without graphite 9 of the 15 precursors didn't decompose below 650 °C. Most of the processes that grew the metal burn the ligands of Ru, Rh or Ir, and none confirms the model's growth from a chloride, or of a silicide or an aluminide. The model also missed our pass mark on published processes for Co, Cu, Ni, Pt, W and four nitrides, with no silicide or aluminide among them. They were listed beforehand, but the model was then changed after runs on closely related cycles, and a few weren't calculated. In rev-vdW-DF2 it grew the metal in 13 of 15 that did (7 if every adsorbate crowds every other, and 4 in RPBE), though two of those were only a Cu precursor's own decomposition. The count stayed at 13 until more of nitrogen's steps were added, which made it 14, but that came after these results had been seen, so the gain is no test. It grew the metal in just 2 of 12 more that had been set aside as poorer tests. It grew a conducting nitride in 2 of 10 that did, and only from 450 °C. Of 28 that gave an oxide, another nitride or nothing, it wrongly grew the conductor in 11 (4 with that crowding), and nothing in 14. With O₂ or O₃ as the only co-reactant, all 12 processes of Co, Cu, Ni and W really gave oxides, but it gave the metal in 7. It was off by a mean 122 K (23% of the absolute temperature; +89 K with its sign) in 11 lowest reported temperatures of growth, most of all on the nitrides, against 79 K for guessing their median. In 11 temperatures of decomposition, many only bounds and none on Cu or Ni, it was off by 264 K (51%; +264 K), or 135 K (26%; +84 K) with graphite, against 66 K. Those figures count as 650 °C the 2 that didn't grow below that, and the 7 that didn't decompose (1 with graphite)."], "members": [{"member": "Ru(0001)", "note": "None up to 923 K in RPBE. Perhaps lower in rev-vdW-DF2, r²SCAN+rVV10 and optB88-vdW. Its outcome depends on steps whose tops weren't found. The precursor's carbon has no sink in the model's main runs, so any that stays shuts the face, and limits the growth by assumption. A lack of deposition by the precursor alone, or a window's upper end, is therefore no sign that it's stable. In the other limit, if its carbon can also become graphite with no barrier, which may be too easy, the precursor alone first goes on depositing at 50 °C in rev-vdW-DF2. Only bare C atoms and chains become graphite, so any other fragments can jam the face, and delay that by over 100 K."}, {"member": "Ru(10-11)", "note": "None up to 923 K in RPBE. Perhaps lower in rev-vdW-DF2, r²SCAN+rVV10 and optB88-vdW. The precursor's carbon has no sink in the model's main runs, so any that stays shuts the face, and limits the growth by assumption. A lack of deposition by the precursor alone, or a window's upper end, is therefore no sign that it's stable. In the other limit, if its carbon can also become graphite with no barrier, which may be too easy, the precursor alone first goes on depositing at 325 °C in rev-vdW-DF2. Only bare C atoms and chains become graphite, so any other fragments can jam the face, and delay that by over 100 K."}, {"member": "Ru(10-15)", "note": "Perhaps lower in rev-vdW-DF2, r²SCAN+rVV10 and optB88-vdW. At 250 °C in RPBE the deposit rises in step with the precursor's dose, though the precursor alone deposits almost nothing. That run has only the shared steps, and may crowd the precursor's own O, N or Si differently, so either result may be false. In the model all sites are alike, and each fragment and top has the best place that was found, so on this face every site can act as the step's edge, and the terraces have no paths of their own. As the precursor lands, a ligand already lets go of much of its hold on the metal, so its binding includes that, and its first barriers aren't those of the whole molecule. Whether a search finds such a form is partly chance, and can make similar precursors' binding differ by over 2 eV. The precursor's carbon has no sink in the model's main runs, so any that stays shuts the face, and limits the growth by assumption. A lack of deposition by the precursor alone, or a window's upper end, is therefore no sign that it's stable. In the other limit, if its carbon can also become graphite with no barrier, which may be too easy, the precursor alone first goes on depositing at 300 °C in rev-vdW-DF2. Only bare C atoms and chains become graphite, so any other fragments can jam the face, and delay that by over 100 K.", "RPBE": 373.0}]}, {"quantity": "the lowest temperature at which the precursor by itself goes on depositing if its carbon can also become graphite with no barrier, in K", "methods_and_checks": ["Our own mean-field simulations of thermal ALD on one face of the film, every 25 °C from 50 to 650 °C, with rate constants from plane-wave DFT: rev-vdW-DF2's structures and vibrations, and each functional's single points. Doses are 10 Pa of the precursor for 2 s and 100 Pa of each co-reactant for 10 s. optB88-vdW is close kin to rev-vdW-DF2, and RPBE has no dispersion, which can give a molecule a false barrier to landing. The model has only the film's own surface and buries free carbon only where a quantity says so, so it can miss the decomposition that ends a real window. It assumes that by-products never return, so that an uphill cycle can run, that a dose of Si or B limits itself, and that just one layer of a compound film can react in a cycle, and mixes freely. It also assumes that H and a co-reactant's own species don't crowd the precursor's, though in DFT's layers they do. Many windows rest on that, so a note gives rev-vdW-DF2's value with shared crowding where it differs. Each cycle has its own list of steps, whose choice can change a carbon-bearing precursor's growth hundreds of times, and decide whether there is any. A full layer can jam, since a step's products need their whole size in it, which can give a false lack of growth. Growth can be very sensitive to those sizes: making one residue 7% smaller cut one cycle's a hundredfold, and giving fragments that differ only in H their own sizes, in place of one, moved some onsets by over 200 K, in several functionals alike. Growth counts as the film's where it's near its composition, the precursor doesn't go on depositing with its residues, and no one foreign solid stays favoured, with over one atom a nm² of its foreign elements on the face, through all the doses (in unlimited growth, the precursor's) of the last cycle, or of most of the last ones where they swing. One usually is after some dose, so a real film may be impure. Growth doesn't count as self-limited where a longer dose of the precursor, or of a co-reactant with Al or Zn, was found to raise the deposit steeply, to several layers. All four functionals put every checked deposition from a halide, a carbonyl or RuO4 too far uphill, by about half of its enthalpy's mean size, so a lack of growth, or etching, may be false even where they agree. This model missed our pass mark against published processes (70% of each outcome right, and temperatures within 50 K, better than guessing their median and 75% in order). So did an earlier version, whose cases guided its changes. It ran at its own doses, on flat faces, and is fitted to no case, but wasn't built blind to any. Growth counted, self-limited or not, at any temperature that the paper tried, unless one foreign solid stayed favoured. The figures are rev-vdW-DF2's. Its new cases are too few for a pass. Of 6 processes that grew the metal, it grew it in 3, but all of those are just old cases with one more dose. In 6 that grew an oxide or a nitride, it grew no metal, but nothing else either. For 7 precursors, its temperatures of decomposition were a mean 219 K from the published ones (42% of the absolute temperature; +162 K with its sign), or 120 K (23%; +40 K) if their carbon can become graphite, against 85 K for guessing their median. Many of the published ones are only upper bounds, and one is disputed. On the old cases, which are no test of the changes, it grew the metal in 19 of the 24 that did (RPBE in 4, and rev-vdW-DF2 in 2 if every adsorbate crowds every other), and wrongly in 3 of the 11 that didn't. It was off by 78 K (16%; +58 K) in 18 lowest reported temperatures of growth, against 47 K for guessing, and by 267 K (50%; +255 K) in 8 of decomposition, or 126 K (24%; +37 K) with graphite, against 86 K. Temperatures outside 50 to 650 °C count as those ends, and without graphite 9 of the 15 precursors didn't decompose below 650 °C. Most of the processes that grew the metal burn the ligands of Ru, Rh or Ir, and none confirms the model's growth from a chloride, or of a silicide or an aluminide. The model also missed our pass mark on published processes for Co, Cu, Ni, Pt, W and four nitrides, with no silicide or aluminide among them. They were listed beforehand, but the model was then changed after runs on closely related cycles, and a few weren't calculated. In rev-vdW-DF2 it grew the metal in 13 of 15 that did (7 if every adsorbate crowds every other, and 4 in RPBE), though two of those were only a Cu precursor's own decomposition. The count stayed at 13 until more of nitrogen's steps were added, which made it 14, but that came after these results had been seen, so the gain is no test. It grew the metal in just 2 of 12 more that had been set aside as poorer tests. It grew a conducting nitride in 2 of 10 that did, and only from 450 °C. Of 28 that gave an oxide, another nitride or nothing, it wrongly grew the conductor in 11 (4 with that crowding), and nothing in 14. With O₂ or O₃ as the only co-reactant, all 12 processes of Co, Cu, Ni and W really gave oxides, but it gave the metal in 7. It was off by a mean 122 K (23% of the absolute temperature; +89 K with its sign) in 11 lowest reported temperatures of growth, most of all on the nitrides, against 79 K for guessing their median. In 11 temperatures of decomposition, many only bounds and none on Cu or Ni, it was off by 264 K (51%; +264 K), or 135 K (26%; +84 K) with graphite, against 66 K. Those figures count as 650 °C the 2 that didn't grow below that, and the 7 that didn't decompose (1 with graphite)."], "members": [{"member": "Ru(0001)", "note": "No temperature can be given in RPBE. Perhaps lower in rev-vdW-DF2, r²SCAN+rVV10 and optB88-vdW. Its outcome depends on steps whose tops weren't found. The precursor's carbon has no sink in the model's main runs, so any that stays shuts the face, and limits the growth by assumption. A lack of deposition by the precursor alone, or a window's upper end, is therefore no sign that it's stable. In the other limit, if its carbon can also become graphite with no barrier, which may be too easy, the precursor alone first goes on depositing at 50 °C in rev-vdW-DF2. Only bare C atoms and chains become graphite, so any other fragments can jam the face, and delay that by over 100 K."}, {"member": "Ru(10-11)", "note": "No temperature can be given in RPBE. The precursor's carbon has no sink in the model's main runs, so any that stays shuts the face, and limits the growth by assumption. A lack of deposition by the precursor alone, or a window's upper end, is therefore no sign that it's stable. In the other limit, if its carbon can also become graphite with no barrier, which may be too easy, the precursor alone first goes on depositing at 325 °C in rev-vdW-DF2. Only bare C atoms and chains become graphite, so any other fragments can jam the face, and delay that by over 100 K.", "rev-vdW-DF2": 598.0, "r²SCAN+rVV10": 348.0, "optB88-vdW": 573.0}, {"member": "Ru(10-15)", "note": "At 250 °C in RPBE the deposit rises in step with the precursor's dose, though the precursor alone deposits almost nothing. That run has only the shared steps, and may crowd the precursor's own O, N or Si differently, so either result may be false. In the model all sites are alike, and each fragment and top has the best place that was found, so on this face every site can act as the step's edge, and the terraces have no paths of their own. As the precursor lands, a ligand already lets go of much of its hold on the metal, so its binding includes that, and its first barriers aren't those of the whole molecule. Whether a search finds such a form is partly chance, and can make similar precursors' binding differ by over 2 eV. The precursor's carbon has no sink in the model's main runs, so any that stays shuts the face, and limits the growth by assumption. A lack of deposition by the precursor alone, or a window's upper end, is therefore no sign that it's stable. In the other limit, if its carbon can also become graphite with no barrier, which may be too easy, the precursor alone first goes on depositing at 300 °C in rev-vdW-DF2. Only bare C atoms and chains become graphite, so any other fragments can jam the face, and delay that by over 100 K.", "rev-vdW-DF2": 573.0, "r²SCAN+rVV10": 623.0, "optB88-vdW": 573.0, "RPBE": 498.0}]}, {"quantity": "the width of the film's window of self-limited growth up to 400 °C, in K (25 for each temperature in it)", "methods_and_checks": ["Our own mean-field simulations of thermal ALD on one face of the film, every 25 °C from 50 to 650 °C, with rate constants from plane-wave DFT: rev-vdW-DF2's structures and vibrations, and each functional's single points. Doses are 10 Pa of the precursor for 2 s and 100 Pa of each co-reactant for 10 s. optB88-vdW is close kin to rev-vdW-DF2, and RPBE has no dispersion, which can give a molecule a false barrier to landing. The model has only the film's own surface and buries free carbon only where a quantity says so, so it can miss the decomposition that ends a real window. It assumes that by-products never return, so that an uphill cycle can run, that a dose of Si or B limits itself, and that just one layer of a compound film can react in a cycle, and mixes freely. It also assumes that H and a co-reactant's own species don't crowd the precursor's, though in DFT's layers they do. Many windows rest on that, so a note gives rev-vdW-DF2's value with shared crowding where it differs. Each cycle has its own list of steps, whose choice can change a carbon-bearing precursor's growth hundreds of times, and decide whether there is any. A full layer can jam, since a step's products need their whole size in it, which can give a false lack of growth. Growth can be very sensitive to those sizes: making one residue 7% smaller cut one cycle's a hundredfold, and giving fragments that differ only in H their own sizes, in place of one, moved some onsets by over 200 K, in several functionals alike. Growth counts as the film's where it's near its composition, the precursor doesn't go on depositing with its residues, and no one foreign solid stays favoured, with over one atom a nm² of its foreign elements on the face, through all the doses (in unlimited growth, the precursor's) of the last cycle, or of most of the last ones where they swing. One usually is after some dose, so a real film may be impure. Growth doesn't count as self-limited where a longer dose of the precursor, or of a co-reactant with Al or Zn, was found to raise the deposit steeply, to several layers. All four functionals put every checked deposition from a halide, a carbonyl or RuO4 too far uphill, by about half of its enthalpy's mean size, so a lack of growth, or etching, may be false even where they agree. This model missed our pass mark against published processes (70% of each outcome right, and temperatures within 50 K, better than guessing their median and 75% in order). So did an earlier version, whose cases guided its changes. It ran at its own doses, on flat faces, and is fitted to no case, but wasn't built blind to any. Growth counted, self-limited or not, at any temperature that the paper tried, unless one foreign solid stayed favoured. The figures are rev-vdW-DF2's. Its new cases are too few for a pass. Of 6 processes that grew the metal, it grew it in 3, but all of those are just old cases with one more dose. In 6 that grew an oxide or a nitride, it grew no metal, but nothing else either. For 7 precursors, its temperatures of decomposition were a mean 219 K from the published ones (42% of the absolute temperature; +162 K with its sign), or 120 K (23%; +40 K) if their carbon can become graphite, against 85 K for guessing their median. Many of the published ones are only upper bounds, and one is disputed. On the old cases, which are no test of the changes, it grew the metal in 19 of the 24 that did (RPBE in 4, and rev-vdW-DF2 in 2 if every adsorbate crowds every other), and wrongly in 3 of the 11 that didn't. It was off by 78 K (16%; +58 K) in 18 lowest reported temperatures of growth, against 47 K for guessing, and by 267 K (50%; +255 K) in 8 of decomposition, or 126 K (24%; +37 K) with graphite, against 86 K. Temperatures outside 50 to 650 °C count as those ends, and without graphite 9 of the 15 precursors didn't decompose below 650 °C. Most of the processes that grew the metal burn the ligands of Ru, Rh or Ir, and none confirms the model's growth from a chloride, or of a silicide or an aluminide. The model also missed our pass mark on published processes for Co, Cu, Ni, Pt, W and four nitrides, with no silicide or aluminide among them. They were listed beforehand, but the model was then changed after runs on closely related cycles, and a few weren't calculated. In rev-vdW-DF2 it grew the metal in 13 of 15 that did (7 if every adsorbate crowds every other, and 4 in RPBE), though two of those were only a Cu precursor's own decomposition. The count stayed at 13 until more of nitrogen's steps were added, which made it 14, but that came after these results had been seen, so the gain is no test. It grew the metal in just 2 of 12 more that had been set aside as poorer tests. It grew a conducting nitride in 2 of 10 that did, and only from 450 °C. Of 28 that gave an oxide, another nitride or nothing, it wrongly grew the conductor in 11 (4 with that crowding), and nothing in 14. With O₂ or O₃ as the only co-reactant, all 12 processes of Co, Cu, Ni and W really gave oxides, but it gave the metal in 7. It was off by a mean 122 K (23% of the absolute temperature; +89 K with its sign) in 11 lowest reported temperatures of growth, most of all on the nitrides, against 79 K for guessing their median. In 11 temperatures of decomposition, many only bounds and none on Cu or Ni, it was off by 264 K (51%; +264 K), or 135 K (26%; +84 K) with graphite, against 66 K. Those figures count as 650 °C the 2 that didn't grow below that, and the 7 that didn't decompose (1 with graphite)."], "members": [{"member": "Ru(0001)", "note": "With shared crowding, 0 K. The precursor's own deposition leaves 75 K of rev-vdW-DF2's window if its carbon can also become graphite with no barrier. At 300 °C rev-vdW-DF2 favours solid C after Ru(C6H6)(chd), by 0.56 eV an atom; and RuO2 after O3, by 0.80 eV an atom. The model keeps such atoms on top, for another dose to remove, so a real film may be less pure, or that solid. Its outcome depends on steps whose tops weren't found. The precursor's carbon has no sink in the model's main runs, so any that stays shuts the face, and limits the growth by assumption. A lack of deposition by the precursor alone, or a window's upper end, is therefore no sign that it's stable. In the other limit, if its carbon can also become graphite with no barrier, which may be too easy, the precursor alone first goes on depositing at 50 °C in rev-vdW-DF2. Only bare C atoms and chains become graphite, so any other fragments can jam the face, and delay that by over 100 K. Growth counts as self-limited at 275 to 650 °C in r²SCAN+rVV10, though it's unlimited at a lower temperature. Only thresholds tell the two apart, so it may still rise in step with the dose. Up to 400 °C the film is etched as RuO4 in only some functionals (350 to 400 °C in RPBE), so that may be their error.", "rev-vdW-DF2": 250.0, "r²SCAN+rVV10": 150.0, "optB88-vdW": 250.0, "RPBE": 0.0}, {"member": "Ru(10-11)", "note": "With shared crowding, 0 K. The precursor's own deposition leaves 125 K of rev-vdW-DF2's window if its carbon can also become graphite with no barrier. At 300 °C rev-vdW-DF2 favours solid C after Ru(C6H6)(chd), by 0.55 eV an atom; and RuO2 after O3, by 0.71 eV an atom. The model keeps such atoms on top, for another dose to remove, so a real film may be less pure, or that solid. The precursor's carbon has no sink in the model's main runs, so any that stays shuts the face, and limits the growth by assumption. A lack of deposition by the precursor alone, or a window's upper end, is therefore no sign that it's stable. In the other limit, if its carbon can also become graphite with no barrier, which may be too easy, the precursor alone first goes on depositing at 325 °C in rev-vdW-DF2. Only bare C atoms and chains become graphite, so any other fragments can jam the face, and delay that by over 100 K. RuO3 leaves as fast as its vapour pressure in the model allows at 650 °C in r²SCAN+rVV10. That rate is an upper bound, and the pressure can be several powers of ten off, so any etching, onset or end of growth there is unsure. Growth counts as self-limited at 125 to 200 and 325 to 650 °C in r²SCAN+rVV10, though it's unlimited at a lower temperature. Only thresholds tell the two apart, so it may still rise in step with the dose. Up to 400 °C the film is etched as RuO4 in only some functionals (325 to 400 °C in RPBE), so that may be their error. Near or below the simulated amounts of O*, DFT's layers rebuild the face or react, so their saturation is unsure, and a real face may go on reacting.", "rev-vdW-DF2": 225.0, "r²SCAN+rVV10": 200.0, "optB88-vdW": 275.0, "RPBE": 0.0}, {"member": "Ru(10-15)", "note": "With shared crowding, 0 K. At 275 °C rev-vdW-DF2 favours solid C after Ru(C6H6)(chd), by 0.55 eV an atom; and RuO2 after O3, by 0.70 eV an atom. The model keeps such atoms on top, for another dose to remove, so a real film may be less pure, or that solid. At 250 °C in RPBE the deposit rises in step with the precursor's dose, though the precursor alone deposits almost nothing. That run has only the shared steps, and may crowd the precursor's own O, N or Si differently, so either result may be false. In the model all sites are alike, and each fragment and top has the best place that was found, so on this face every site can act as the step's edge, and the terraces have no paths of their own. As the precursor lands, a ligand already lets go of much of its hold on the metal, so its binding includes that, and its first barriers aren't those of the whole molecule. Whether a search finds such a form is partly chance, and can make similar precursors' binding differ by over 2 eV. The precursor's carbon has no sink in the model's main runs, so any that stays shuts the face, and limits the growth by assumption. A lack of deposition by the precursor alone, or a window's upper end, is therefore no sign that it's stable. In the other limit, if its carbon can also become graphite with no barrier, which may be too easy, the precursor alone first goes on depositing at 300 °C in rev-vdW-DF2. Only bare C atoms and chains become graphite, so any other fragments can jam the face, and delay that by over 100 K. RuO2 or RuO3 leaves as fast as its vapour pressure in the model allows at 550 to 650 °C in rev-vdW-DF2; 600 to 650 °C in r²SCAN+rVV10; 525 to 650 °C in optB88-vdW; 400 to 600 °C in RPBE. That rate is an upper bound, and the pressure can be several powers of ten off, so any etching, onset or end of growth there is unsure. Growth counts as self-limited at 475 to 500 °C in rev-vdW-DF2; 500 to 550 °C in r²SCAN+rVV10; 275 to 300 and 400 to 500 °C in optB88-vdW, though it's unlimited at a lower temperature. Only thresholds tell the two apart, so it may still rise in step with the dose. At 250 °C in rev-vdW-DF2; 300 °C in r²SCAN+rVV10; 275 °C in optB88-vdW the cycles don't settle, but swing, and their mean is given. Such swings need the model's uniform layer, and may not be real. Up to 400 °C the film is etched as RuO4 in only some functionals (275 to 400 °C in RPBE), so that may be their error.", "rev-vdW-DF2": 75.0, "r²SCAN+rVV10": 75.0, "optB88-vdW": 75.0, "RPBE": 175.0}], "agreement": {"margin": 25.0, "all methods but RPBE": {"on_each_member's_sign": {"agree": 3, "disagree": 0}, "on_each_pair's_order": {"agree": 2, "disagree": 0, "too_close_to_tell": 1}}, "all methods": {"on_each_member's_sign": {"agree": 1, "disagree": 0, "too_close_to_tell": 2}, "on_each_pair's_order": {"agree": 0, "disagree": 2, "too_close_to_tell": 1}}, "r²SCAN+rVV10 against rev-vdW-DF2": {"on_each_member's_sign": {"agree": 3, "disagree": 0}, "on_each_pair's_order": {"agree": 2, "disagree": 0, "too_close_to_tell": 1}, "mean_difference": -41.7, "mean_absolute_difference_as_percent_of_the_mean_size": 22.7, "mean_absolute_difference_in_changes_between_members_as_percent_of_their_mean_size": 57.1}, "optB88-vdW against rev-vdW-DF2": {"on_each_member's_sign": {"agree": 3, "disagree": 0}, "on_each_pair's_order": {"agree": 2, "disagree": 0, "too_close_to_tell": 1}, "mean_difference": 16.7, "mean_absolute_difference_as_percent_of_the_mean_size": 9.1, "mean_absolute_difference_in_changes_between_members_as_percent_of_their_mean_size": 28.6}, "RPBE against rev-vdW-DF2": {"on_each_member's_sign": {"agree": 1, "disagree": 0, "too_close_to_tell": 2}, "on_each_pair's_order": {"agree": 0, "disagree": 2, "too_close_to_tell": 1}, "mean_difference": -125.0, "mean_absolute_difference_as_percent_of_the_mean_size": 104.5, "mean_absolute_difference_in_changes_between_members_as_percent_of_their_mean_size": 200.0}}}]}